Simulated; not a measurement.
{"material": "amorphous La₄₉Si₃₉Al₁₂ oxynitride with 31% N", "family": "silicate, aluminate and oxynitride glasses", "design": {"Al": 12, "Mg": 0, "Sr": 0, "La": 49, "Y": 0, "Sc": 0, "Ta": 0, "Ti": 0, "nitrogen": 31}, "nominal_atomic_percent": {"La": 19.86, "Si": 15.8, "Al": 4.86, "O": 41.04, "N": 18.44}, "method": "One small cell of this glass, which a learned potential quenched from the melt. r²SCAN in the DFT code relaxed the atoms without spin, in a cell whose volume the potential had set, and HSE06 was run on the result. A gap lies between a cell's highest filled and lowest empty levels at Γ, so tail and defect states count. The formation energy is from the elements' crystals and O₂ and N₂ molecules, with no correction. The quench is many orders of magnitude faster than any real melt's, and the glass has no hydrogen or pores, so a deposited film may be denser or lighter. This composition may crystallise, unmix or lose nitrogen when it is really melted.", "check_against_measurements": "None of these values has been checked against measurements.", "atoms_in_the_cell": {"Al": 4, "La": 16, "N": 14, "O": 33, "Si": 12}, "shows_crystalline_order": false, "formation_energy_ev_per_atom": -2.772, "r2scan_gap_ev": 2.944, "hse06_gap_ev": 3.843, "relaxation": {"converged": true, "steps": 7, "energy_change_ev": -0.116, "largest_force_left_ev_per_angstrom": 0.029}, "structure_from_the_learned_potential": {"cubic_cell_side_angstrom": 10.491, "positions_angstrom": {"Al": [[3.468, 0.748, 1.98], [1.32, 8.627, 7.116], [1.626, 2.654, 3.62], [6.541, 0.242, 0.907]], "La": [[6.655, 7.561, 7.676], [6.247, 6.475, 0.875], [0.142, 5.649, 2.284], [9.211, 8.896, 5.304], [5.098, 8.01, 4.029], [9.362, 0.375, 8.672], [7.73, 5.411, 4.901], [4.306, 4.125, 3.004], [1.422, 5.77, 5.601], [2.724, 5.268, 9.341], [9.974, 6.946, 9.024], [6.452, 1.502, 5.354], [2.273, 1.909, 7.344], [9.611, 0.65, 2.188], [3.467, 9.295, 9.96], [6.405, 3.865, 8.66]], "N": [[10.018, 8.857, 7.513], [4.359, 7.603, 6.611], [4.591, 10.22, 5.576], [0.1, 2.065, 0.326], [5.207, 9.576, 8.281], [10.39, 2.309, 3.849], [8.906, 3.209, 8.9], [1.969, 7.32, 2.904], [7.416, 9.337, 1.72], [5.611, 1.952, 7.608], [2.592, 9.837, 7.612], [2.529, 2.398, 1.994], [2.84, 9.992, 3.361], [8.689, 5.573, 7.426]], "O": [[1.89, 4.373, 3.807], [6.099, 3.947, 0.988], [9.67, 9.458, 0.128], [3.369, 4.887, 7.1], [0.084, 1.248, 6.545], [7.18, 7.768, 5.339], [8.782, 3.11, 6.081], [2.123, 7.326, 0.127], [5.26, 5.852, 9.343], [4.802, 0.257, 0.937], [1.524, 6.96, 7.803], [9.063, 7.055, 1.233], [6.147, 6.153, 3.106], [1.426, 8.399, 5.303], [3.37, 5.455, 1.343], [4.015, 5.8, 4.752], [4.328, 7.87, 1.495], [6.998, 0.613, 9.686], [0.118, 9.367, 3.336], [8.713, 3.847, 1.237], [6.978, 3.473, 3.469], [0.568, 4.021, 7.202], [2.485, 2.793, 9.632], [2.23, 0.429, 0.498], [7.702, 7.89, 9.82], [5.923, 5.328, 6.594], [4.651, 1.382, 3.49], [9.843, 6.192, 4.374], [2.63, 1.801, 4.969], [0.227, 4.817, 10.36], [8.588, 0.724, 4.784], [7.464, 0.013, 7.196], [7.364, 1.626, 1.684]], "Si": [[9.428, 4.037, 7.463], [1.617, 8.802, 3.665], [8.469, 8.511, 0.716], [7.277, 3.238, 1.869], [4.404, 5.916, 6.339], [1.8, 2.043, 0.46], [3.606, 0.531, 4.48], [2.919, 7.026, 1.548], [9.742, 3.463, 10.371], [9.7, 1.873, 5.296], [4.111, 9.292, 6.961], [6.209, 0.461, 8.222]]}}, "structure_relaxed_by_dft": {"cubic_cell_side_angstrom": 10.491, "positions_angstrom": {"Al": [[3.476, 0.752, 1.975], [1.31, 8.654, 7.12], [1.644, 2.672, 3.627], [6.536, 0.222, 0.905]], "La": [[6.661, 7.521, 7.691], [6.216, 6.496, 0.862], [0.167, 5.689, 2.26], [9.208, 8.887, 5.294], [5.081, 7.979, 4.039], [9.353, 0.394, 8.686], [7.734, 5.386, 4.903], [4.309, 4.147, 2.994], [1.419, 5.776, 5.6], [2.729, 5.29, 9.345], [9.994, 6.985, 9.067], [6.46, 1.476, 5.371], [2.274, 1.976, 7.337], [9.64, 0.669, 2.209], [3.451, 9.309, 9.95], [6.421, 3.828, 8.69]], "N": [[10.004, 8.867, 7.507], [4.362, 7.586, 6.599], [4.6, 10.206, 5.577], [0.104, 2.054, 0.303], [5.216, 9.541, 8.293], [10.421, 2.306, 3.869], [8.909, 3.189, 8.903], [2.014, 7.325, 2.936], [7.333, 9.266, 1.71], [5.597, 1.932, 7.603], [2.6, 9.859, 7.603], [2.53, 2.395, 1.999], [2.829, 10.014, 3.365], [8.642, 5.562, 7.458]], "O": [[1.902, 4.391, 3.801], [6.127, 3.925, 0.945], [9.629, 9.495, 0.145], [3.346, 4.859, 7.102], [0.111, 1.275, 6.565], [7.172, 7.726, 5.316], [8.785, 3.109, 6.101], [2.082, 7.321, 0.154], [5.199, 5.882, 9.333], [4.796, 0.27, 0.918], [1.54, 6.986, 7.811], [9.099, 7.09, 1.231], [6.084, 6.108, 3.093], [1.4, 8.409, 5.306], [3.373, 5.48, 1.345], [4.019, 5.765, 4.77], [4.317, 7.909, 1.463], [6.995, 0.596, 9.68], [0.115, 9.342, 3.313], [8.733, 3.839, 1.233], [6.99, 3.463, 3.433], [0.564, 4.035, 7.206], [2.497, 2.819, 9.646], [2.226, 0.435, 0.483], [7.708, 7.87, 9.808], [5.906, 5.288, 6.606], [4.667, 1.367, 3.477], [9.836, 6.184, 4.353], [2.674, 1.829, 4.973], [0.234, 4.819, 10.355], [8.611, 0.738, 4.801], [7.449, 0.012, 7.19], [7.398, 1.61, 1.65]], "Si": [[9.418, 4.041, 7.478], [1.617, 8.81, 3.673], [8.443, 8.521, 0.715], [7.293, 3.219, 1.843], [4.398, 5.881, 6.352], [1.801, 2.052, 0.459], [3.625, 0.535, 4.479], [2.923, 7.052, 1.552], [9.759, 3.467, 10.362], [9.721, 1.886, 5.316], [4.12, 9.293, 6.967], [6.202, 0.445, 8.226]]}}, "run_times": ["a learned potential's quench at 7 K/ps in LAMMPS, 4 melts to a run, 4 runs (400 to 402 atoms): 2,794 to 3,921 s each on 4 vCPUs (AMD EPYC, Intel Xeon).", "a learned potential's quench of 6 small cells in LAMMPS (79 atoms): 232 s on 4 vCPUs (AMD EPYC).", "r²SCAN relaxation, 6 runs (79 atoms): 39 to 70 s each on 16 vCPUs (AMD EPYC, Intel Xeon).", "r²SCAN single point, 6 runs (79 atoms): 7 to 19 s each on 16 vCPUs (AMD EPYC, Intel Xeon).", "HSE06 single point, 6 runs (79 atoms): 16 to 37 s each on 16 vCPUs (AMD EPYC, Intel Xeon)."]}